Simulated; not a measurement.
{"property": "nucleation of a metal on a surface: a small cluster, flat against heaped", "metal": "Nb", "atoms": 3, "substrate": "bare β-Mo₂N(001)", "series": ["Nb clusters on bare β-Mo₂N(001), by the number of atoms", "Clusters of 3 atoms on bare β-Mo₂N(001), by the metal", "Clusters of 3 Nb atoms, by the substrate"], "slab": "The slab was cut from the bulk crystal, with 4 atomic layers. The lowest 2 are held at the bulk's places. Its cell has 96 atoms. In r²SCAN+rVV10 this slab is slightly lower with weak magnetic moments, which may be an artefact of the functional.", "method": "Plane-wave PAW DFT, with a dipole correction, a 3×3 k-mesh and 0.15 eV of Gaussian smearing, from which the energies are extrapolated to none. PBEsol (cutoff 510 eV) chose the structures. r²SCAN+rVV10 (510 eV) and RPBE (510 eV) relaxed those again wherever they give a value, with no wider search. All are on r²SCAN+rVV10's lattice. In the DFT code each final energy had a search for lower electronic states with collinear spins, which doesn't try every magnetic order. There is no spin–orbit, zero-point or thermal term, and no vibrations were calculated. The free atom is in each method's lowest state, which needn't be the real atom's.", "search": "The learned potentials PET-MAD-S v1.6.0 and PET-OMat-S v1.0.0 (with D3) and a third one relaxed 370 random, grown and altered starts, and any that split or came within 4.3 Å of its periodic image was dropped. PBEsol at 450 eV on a 2×2 k-mesh shifted off Γ began to relax 11 of their low structures, and went on with 5, of which 3 had the full settings. A potential also chose some of the relaxations' steps, but every structure here ends on DFT's own forces (at most 0.06 eV/Å, or 0.08 in the other relaxed methods).", "definitions": "A cluster is heaped if an atom sits on top of others, or stands over 1.2 Å above one and clearly further from the slab, so an upright one counts. Any other is called flat, and can be tilted, puckered or even three-dimensional. Either may be a saddle. One under which a bond of the slab has parted counts apart, as reacted. Reactions, alloying and defects weren't searched for. But for their difference, the energies are of the lower of flat and heaped, and a positive binding is a gain.", "known_errors": "This method missed our own marks against measurements. In r²SCAN+rVV10, dimers' binding on metals had a median error of 47% (0.09 eV; always guessing the measured median gives 34%), too strong in 6 of 14, with the right sign in 10 of 11 changes over 0.1 eV. Lone atoms' binding, nearly all on metals, had a median error of 26% (0.53 eV; always guessing the measured median gives 15%), too strong in 21 of 26, with the right sign in 48 of 62 changes over 0.1 eV. Whether the flat cluster of six is the lower gave the observed wetting in 50 of 59 pairs, and wrongly said 'wets' in 9 and 'does not wet' in 0, while guessing that metals alone are wetted gets 50. No nitride, silica or passivated face was among these. A search of twice the effort from another seed, on 25 random pairs of this sort, ended over 0.1 eV lower for 8 of 129 structures and as much higher for 1 (by at most 1.2 eV, or 11% of that one's binding against free atoms). It found 6 forms that the first hadn't, and missed 3. With a denser mesh (and a metal one layer thicker) or a wider sheet, the binding per atom of 12 clusters of four against free atoms moved by at most 0.09 eV (2%). Heaped less flat moved by at most 0.11 eV (10% of its mean size), but for one case whose new search missed the lowest heap, by 2.0 eV.", "doubts": ["Some of these results are doubtful; see the notes after them."], "energies_eV": {"binding per atom, against lone adatoms": {"PBEsol": 0.44, "r²SCAN+rVV10": 0.52, "RPBE": 0.55}, "binding of the last atom, against a lone adatom": {"PBEsol": 0.75, "r²SCAN+rVV10": 0.89, "RPBE": 0.96}, "energy per atom over the bulk metal": {"PBEsol": 1.18, "r²SCAN+rVV10": 1.15, "RPBE": 1.23}, "binding per atom, against free atoms": {"PBEsol": 6.53, "r²SCAN+rVV10": 5.61, "RPBE": 5.15}}, "agreement_on_the_sign": {"binding per atom, against lone adatoms": "all 3 methods agree"}, "forms_not_found": {"heaped": "The potentials' search gave no heaped structure, so DFT tried none."}, "reacted_over_the_lowest_intact_in_PBEsol_eV": -0.51, "structures_in_PBEsol": {"surface_cell_ang": [[12.01, 0.0], [0.0, 12.01]], "flat": {"shape": "planar", "raised_atoms": 0, "distances_between_neighbours_ang": [2.51, 2.56, 3.06], "each_atom's_nearest_in_the_slab_ang": ["Mo 2.47, Mo 2.75", "Mo 2.49, Mo 2.77, Mo 2.86", "N 2.00"], "heights_over_the_clean_slab's_highest_atom_but_H_ang": [1.55, 1.57, 1.69], "largest_move_of_a_slab_atom_but_H_ang": 0.36, "bader_charge_e": 0.86, "atoms'_Hirshfeld_moments_muB": [0.0, 0.0, 0.0], "moment_of_the_cell_muB": 0.0, "work_function_eV": 3.64, "binding_within_the_cluster_lifted_off_and_frozen_eV": 8.12, "binding_of_that_frozen_cluster_to_the_slab_eV": 11.46, "distance_to_its_periodic_image_ang": 9.5, "atoms_from_its_middle_ang": ["Nb -1.57 -0.62 -0.05", "Nb 0.59 1.55 -0.03", "Nb 0.97 -0.93 0.09"], "nearest_slab_atoms_ang": ["N 1.14 -1.17 -1.89", "Mo -0.60 0.57 -1.99", "Mo -0.63 -2.52 -1.80", "Mo 2.50 0.60 -1.80", "Mo -3.53 0.40 -1.85", "Mo -0.42 3.50 -1.85", "Mo 2.58 -2.60 -1.98", "Mo -3.46 -2.48 -1.91", "Mo 2.46 3.44 -1.91", "N -2.09 2.07 -1.81"]}, "reacted": {"shape": "planar", "distances_between_neighbours_ang": [2.56, 2.96], "each_atom's_nearest_in_the_slab_ang": ["Mo 2.55, Mo 2.67, Mo 2.79, Mo 2.79", "N 2.02", "N 1.93"], "heights_over_the_clean_slab's_highest_atom_but_H_ang": [1.33, 1.62, 1.41], "slab_bonds_parted": {"Mo–N": 3}, "largest_move_of_a_slab_atom_but_H_ang": 1.82, "bader_charge_e": 1.35, "atoms'_Hirshfeld_moments_muB": [0.0, 0.0, 0.0], "moment_of_the_cell_muB": 0.0, "work_function_eV": 3.54, "distance_to_its_periodic_image_ang": 8.5, "atoms_from_its_middle_ang": ["Nb 0.71 -0.93 -0.12", "Nb 1.51 1.48 0.17", "Nb -2.22 -0.54 -0.05"], "nearest_slab_atoms_ang": ["N -2.18 -2.45 -0.35", "N 0.81 2.26 -1.56", "Mo 2.57 0.41 -1.71", "Mo -3.59 0.53 -1.83", "Mo -0.55 0.64 -1.67", "Mo -0.68 -2.59 -1.69", "Mo 2.37 -2.51 -1.73", "Mo 2.48 3.58 -1.70", "Mo -3.63 -2.60 -1.68", "Mo 0.90 -0.99 -3.49"]}}, "lone_adatom": {"binding_against_the_free_atom_eV": {"PBEsol": 6.09, "r²SCAN+rVV10": 5.09, "RPBE": 4.6}, "in_PBEsol": {"each_atom's_nearest_in_the_slab_ang": ["Mo 2.55, Mo 2.55, Mo 2.58, Mo 2.58"], "heights_over_the_clean_slab's_highest_atom_but_H_ang": [1.18], "largest_move_of_a_slab_atom_but_H_ang": 0.11, "bader_charge_e": 0.29, "atoms'_Hirshfeld_moments_muB": [0.0], "moment_of_the_cell_muB": 0.0, "work_function_eV": 3.72}}, "free_atom's_unpaired_electrons": {"PBEsol": 5.0, "r²SCAN+rVV10": 5.0, "RPBE": 5.0}, "bulk_metal_cohesive_energy_eV": {"PBEsol": 7.7, "r²SCAN+rVV10": 6.76, "RPBE": 6.39}, "clean_slab_in_PBEsol": {"work_function_eV": 3.91}, "other_runs": "Those of the lone adatom, the clean slab and the other references are in this pair's record of two atoms, and each smaller cluster's in its own.", "notes_on_the_results": {"doubts": ["With 2 and 3 Nb a reacted structure lies lower in PBEsol, so the intact ones that the energies use are only metastable.", "The program questioned the state or energy of the free atom in PBEsol (fractionally_occupied_shell).", "The clean slab is magnetic in r²SCAN+rVV10, which may be an artefact, and the energies there include whatever of that magnetism the metal quenches."]}, "run_times": ["relaxations with a learned potential, and not DFT, 3 runs (99 atoms): 1 to 24 s each on one shared H100.", "search for a cluster's structures on the learned potential PET-MAD-S v1.6.0 (99 atoms): 616 s on 8 vCPUs (AMD EPYC).", "search for a cluster's structures on the learned potential PET-OMat-S v1.0.0 (99 atoms): 392 s on 8 vCPUs (AMD EPYC).", "PBEsol points of a first look at a cluster, in the DFT code, 6 runs (99 atoms): 10 to 15 s each on one H100.", "PBEsol points of a first look at a cluster (first steps chosen on PET-MAD-S v1.6.0, corrected to them), in the DFT code, 3 runs (99 atoms): 20 to 21 s each on one H100.", "PBEsol points of a first look at a cluster (first steps chosen on PET-OMat-S v1.0.0, corrected to them), in the DFT code, 2 runs (99 atoms): 20 to 23 s each on one H100.", "PBEsol points that relax a cluster (first steps chosen on PET-OMat-S v1.0.0, corrected to them), in the DFT code (99 atoms): 27 s on one H100.", "PBEsol points that relax a cluster (first steps chosen on PET-MAD-S v1.6.0, corrected to them), in the DFT code, 2 runs (99 atoms): 28 to 37 s each on one H100.", "PBEsol points that relax a cluster, in the DFT code, 2 runs (99 atoms): 15 to 20 s each on one H100.", "PBEsol points that relax a cluster, with the search for lower states (first steps chosen on PET-MAD-S v1.6.0, corrected to them), in the DFT code (99 atoms): 104 s on one H100.", "PBEsol points that relax a cluster, with the search for lower states (first steps chosen on PET-OMat-S v1.0.0, corrected to them), in the DFT code (99 atoms): 61 s on one H100.", "PBEsol points that relax a cluster, with the search for lower states, in the DFT code (99 atoms): 53 s on one H100.", "r²SCAN+rVV10 points that relax a cluster, with the search for lower states (first steps chosen on PET-MAD-S v1.6.0, corrected to them), in the DFT code (99 atoms): 99 s on one H100.", "RPBE points that relax a cluster, with the search for lower states (first steps chosen on PET-MAD-S v1.6.0, corrected to them), in the DFT code (99 atoms): 71 s on one H100.", "PBEsol single points of a cluster lifted off its slab, with the search for lower states, in the DFT code (3 atoms): 11 s on one H100."]}